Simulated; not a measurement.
{"formula": "EuAtBr", "space_group": "Pnma", "property": "effective masses", "method": {"name": "r²SCAN+rVV10 without spin–orbit coupling or phonons, as the bare bands' conductivity masses, averaged over each edge's carriers at 300 K", "program": "The DFT code and BoltzTraP2 26.3.1", "known_error": "Our tests don't cover masses that fail their checks, or that are from a gap under 0.1 eV."}, "notes": ["Values are capped at 50 mₑ. A heavier mass is only rough, and the interpolation's noise can make it far too light.", "r²SCAN+rVV10 puts europium's filled 4f states too high, so the holes here may be theirs where a real crystal's aren't.", "The remaining notes are on the crystal's structure and ground state.", "Rough estimates, from structures that learned potentials relaxed, put some other structures of this formula higher, and DFT didn't calculate them.", "Nearly all the compounds of At from which the hull is built are copies of like elements' compounds, so a missing competing phase is likelier than usual.", "r²SCAN can make the volume of a compound of divalent Eu 5% too small. Spin–orbit coupling, left out unless a result names it, is strong in At. In our r²SCAN tests it raised four astatides' formation energies by 0.2 eV per At atom, lowered KAtF₄'s by as much, and narrowed the astatides' gaps by up to 0.9 eV.", "r²SCAN puts europium's filled 4f states too high, so the real gap may be much wider than r²SCAN's.", "The ground state's two gaps alone don't show whether spin–orbit coupling has inverted the bands.", "With spin–orbit coupling a gap in r²SCAN+rVV10 is usually too narrow, unless the bands are inverted, so it needn't be nearer the real one than the gap without.", "r²SCAN+rVV10 can choose the wrong magnetic order, or give one to a crystal that really has none."], "caution": "Some of these results are doubtful; see the notes after them.", "values": {"electron_mass_mₑ": null, "hole_mass_mₑ": null}, "structure": {"cell": {"a": 8.484, "b": 4.818, "c": 9.801}, "sites": [["Eu", "4c", 0.22, 0.25, 0.1274], ["At", "4c", 0.4736, 0.25, 0.8331], ["Br", "4c", 0.3555, 0.25, 0.4357]], "relaxed_in": "r²SCAN+rVV10", "starting_structure": "a guess, made by putting other elements into another crystal's structure, with its cell estimated from like compounds, by learned potentials and a fit to DFT's volumes"}, "ground_state": {"method": "r²SCAN+rVV10", "program": "dft", "energy_above_hull_meV_per_atom": 0, "magnetic_order": "ferromagnetic"}, "notes_on_the_results": {"notes": ["Carrier masses, by BoltzTraP2 on the DFT code's bands in r²SCAN+rVV10 without spin–orbit coupling, whose gap is 1.14 eV. They are averaged over the carriers in all of a band edge's valleys at 300 K, with one relaxation time. Below, k is in the reciprocal axes of the conventional cell. The figures in these notes are only a guide, and aren't given as values.", "Electrons, whose edge lies at Γ: 0.45 mₑ along b, 0.51 along a and 0.58 along c, with a harmonic mean of 0.51. Their density-of-states mass, that of one band with both spins which would hold as many carriers as all their valleys do, is 0.32 mₑ. At the edge's own wavevector, the next band of its spin lies 0.36 eV higher. Among the states within 0.1 eV of the edge, that vertical distance falls to about 0.34 eV. The other spin's edge lies about 0.45 eV higher.", "Holes, whose edge lies at the zone-boundary point k = (0.5, 0, 0): 140 mₑ along b, 270 along c and 300 along a, with a harmonic mean of 210. Their band comes within 0.02 eV of that edge at Γ, where the gap counts as direct. Their density-of-states mass, that of one band with both spins which would hold as many carriers as all their valleys do, is 44.2 mₑ. Two bands of one spin meet at the edge, to within 5 meV. The other spin's edge lies about 2.05 eV lower.", "The interpolation failed our checks on a uniform k-mesh of 144 points, so these masses are from one of 1,008, with any finer points near the band edges.", "These masses aren't settled, since they fail our usual checks: the holes' interpolated slopes are too far from the calculated ones."]}, "run_times": {"this_property": ["r²SCAN+rVV10 single point with band energies, 31 runs (12 atoms, 112 k-points, spin-polarised): from 25 s (bands at 1 k-point) to 7.8 min (bands at 450 k-points) on 16 vCPUs (AMD EPYC), summing to 49 min.", "BoltzTraP2, band interpolation and Boltzmann transport, 2 runs (12 atoms, 31 bands): 15 s (179 irreducible k-points) and 48 s (430 irreducible k-points) on 4 vCPUs.", "BoltzTraP2, band interpolation and Boltzmann transport (12 atoms, 31 bands, 1,026 irreducible k-points): 2.8 min on 32 vCPUs (AMD EPYC).", "Together these used 15 vCPU-hours."]}}